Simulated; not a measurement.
{"material": "I4mm BaSrTi₂O₆(110) [perovskite (100)] on P4₂/nmc HfO₂(001)", "family": "junctions of semiconductors and insulators", "design": {"substrate": "HfO2 P4_2/nmc", "film": "BaSrTi2O6", "fit": 1}, "method": "One abrupt interface between two stoichiometric slabs in vacuum, at 0 K, with the film strained to the substrate. Indices are on the axes of each space group's standard setting. Each crystal was relaxed beforehand in r²SCAN+rVV10 in VASP. The learned potential PET-MAD ranked its faces and endings, and with D3 chose the arrangement, and but for magnetic metals and some other magnets set the film's thinning and inner displacements and each slab's far face, which DFT holds as they are. r²SCAN+rVV10 in our DFT code (PAW, 480 eV, dipole correction) relaxed up to 6 Å on each side of the interface, and the same atoms of each slab alone, for up to three pairs of endings. The values are those of the pair with the highest work of separation less the cost of its two cuts, which is the potential's less what the bare slabs gain in DFT. Band edges are those of the unstrained bulk crystals in HSE06, plus any spin–orbit shift from r²SCAN in VASP, lined up by the atoms' potentials in each slab's middle, and followed to the interface along any field there.", "check_against_measurements": {"summary": "The valence offsets were compared with published measurements on 103 pairs, whatever face was measured, and the conduction offsets on 40, many of them derived from measured gaps. They were 0.91 and 0.93 eV off (root mean square). Half of the valence offsets were within 0.38 eV, but 19 missed by over 1 eV, and the worst by 3.9 eV. Sorted afterwards, those with a face that is said to be made neutral by a partly filled plane, or with a warning of a field, did no better than predicting no change, and those with a gap of over 6 eV were about 1.2 eV off. The work and the dipole are unchecked. About a fifth of the library was added after this comparison: most of its magnets, ordered alloys and semimetals, every crystal of over 24 atoms, and those with Pr, Nd or a noble gas.", "properties": {"valence offset": {"bar": "missed, with a mean error in a change of 0.92 eV, against a bar of 0.35 and 1.76 for predicting no change", "least_change_taken_as_resolved": "0.95 eV"}, "conduction offset": {"bar": "missed, with a mean error in a change of 0.70 eV, against a bar of 0.35 and 1.42 for predicting no change", "least_change_taken_as_resolved": "0.95 eV"}}}, "known_limit": "Our DFT code often warns that a k-mesh, which is shifted off Γ, lacks the crystal's symmetry. For 107 bulk crystals with that warning, the HSE06 gaps were within 0.1 eV of VASP's. Its effect on the slabs is untested.", "warnings": ["BaSrTi₂O₆ is a small ordered cell, which stands for a crystal whose mixed atoms are usually disordered. Its gap and band edges may differ from a random one's by a few tenths of an eV.", "Nothing tests how far the two crystals would react in time, or whether this interface could be grown. Other faces, endings or oxygen contents can give very different values."], "caution": "Some of these results are doubtful; see the notes after them.", "substrate": {"formula": "HfO2", "space_group": "P4_2/nmc", "lattice_lengths_A": [3.564, 3.564, 5.152], "face": "(001)", "cells_in_the_ending": 1, "outer_planes_before_relaxing": "O, Hf at 1.0 Å, O at 2.1 Å, O at 2.6 Å", "on_the_relaxed_bare_face": "each element's outermost atom lies at a depth of 0.0 Å for O and 0.9 Å for Hf", "hse06_gap_eV": 6.3, "r2scan_rvv10_gap_without_spin_orbit_coupling_eV": 5.16, "spin_orbit_coupling_included": true, "bare_ionisation_energy_eV": 9.08, "bare_electron_affinity_eV": 2.77}, "film": {"formula": "BaSrTi2O6", "space_group": "I4mm", "lattice_lengths_A": [5.577, 5.577, 7.928], "face": "(110)", "cells_in_the_ending": 1, "outer_planes_before_relaxing": "Ti₂O₄, BaSrO₂ at 2.0 Å", "on_the_relaxed_bare_face": "each element's outermost atom lies at a depth of 0.0 Å for O, 0.1 Å for Ti, 1.8 Å for Sr and 1.9 Å for Ba", "note": "The lattice lengths are the unstrained crystal's, and the bare levels the strained film's.", "hse06_gap_eV": 3.31, "r2scan_rvv10_gap_without_spin_orbit_coupling_eV": 2.23, "spin_orbit_coupling_included": true, "bare_ionisation_energy_eV": 7.23, "bare_electron_affinity_eV": 3.92}, "fit": "2 cells of BaSrTi₂O₆(110) on 5 of HfO₂(001), with [001] along [120], in 63.5 Å² and 205 atoms; the film is strained by +1.1% and +0.5% in the plane and −0.2% along its normal", "values": {"valence_offset_eV": 0.96, "conduction_offset_eV": -2.04, "work_of_separation_J_per_m2": 1.63, "shortest_distance_across_A": 1.92, "interface_dipole_eV": -0.89, "alignment": "straddling (type I), with the lower conduction edge in BaSrTi₂O₆ and the higher valence edge in BaSrTi₂O₆"}, "standard_errors": {}, "definitions": {"valence_offset_eV": "The film's valence edge less the substrate's.", "conduction_offset_eV": "The film's conduction edge less the substrate's.", "work_of_separation_J_per_m2": "The energy to part the interface into two relaxed slabs, with the film still strained.", "shortest_distance_across_A": "The shortest distance between an atom of the substrate and one of the film.", "interface_dipole_eV": "How far joining raises the film's levels against the substrate's, from where a common vacuum level puts them."}, "search": ["the learned potential PET-MAD, with D3's dispersion, relaxed 32 placings of 2 pairs of endings, and has a work of separation of 1.60 J/m² for this one", "HfO₂ ends, before relaxing and in one cell of its face, in O, Hf at 1.0 Å, O at 2.1 Å, O at 2.6 Å", "BaSrTi₂O₆ ends, before relaxing and in one cell of its face, in Ti₂O₄, BaSrO₂ at 2.0 Å", "BaSrTi₂O₆'s indices are on its ordered cell's axes, and its (110) is the (100) face of its parent perovskite"], "other_endings": ["in the same DFT with BaSrTi₂O₆ ending in BaSrO₂, Ti₂O₄ at 2.0 Å, which ranks 1.20 J/m² behind: valence offset +4.16 eV, conduction offset +1.16 eV, dipole −0.71 eV and work of separation 0.42 J/m², with a bare ionisation energy of 4.21 eV for BaSrTi₂O₆ and Sr–O nearest across (its joined cell's furthest atom, of Hf, moved 0.39 Å)"], "bonding": "shortest distance across 1.92 Å (Ti–O, the film's atom first); contacts within 1.17 times their covalent radii and 0.7 Å of both atoms' shortest: Ti–O 6.3 per nm² at 1.92–2.29 Å, O–Hf 4.7 per nm² at 1.99–2.20 Å", "structure": {"cell_A": [[3.564, 7.128, 0.0], [-7.128, 3.564, 0.0], [0.0, 0.0, 50.4]], "symbols": "O Hf O O Hf O O Hf O O Hf O O Hf O O Hf O O Hf O O Hf O O Hf O O Hf O O Hf O O Hf O O Hf O O Hf O O Hf O O Hf O O Hf O O Hf O O Hf O O Hf O O Hf O O Hf O O Hf O O Hf O O Hf O O Hf O O Hf O O Hf O O Hf O O Hf O O Hf O O Hf O O Hf O O Hf O O Hf O Ba Sr O O O Ti Ti O O O Ba Sr O O O Ti Ti O O O Ba Sr O O O Ti Ti O O O Ba Sr O O O Ti Ti O O O Ba Sr O O O Ti Ti O O O Ba Sr O O O Ti Ti O O O Ba Sr O O O Ti Ti O O O Ba Sr O O O Ti Ti O O O Ba Sr O O O Ti Ti O O O Ba Sr O O O Ti Ti O O O", "substrate_atoms": 105, "positions_from_the_learned_potential_A": [[-1.81, 3.57, 6.71], [-1.8, 5.35, 7.65], [-3.59, 5.36, 8.58], [-1.8, 3.57, 9.32], [-3.59, 3.56, 10.29], [-3.57, 5.35, 11.29], [-1.78, 3.56, 11.88], [-1.78, 5.35, 12.9], [-3.56, 5.35, 13.94], [-1.78, 3.56, 14.44], [-3.56, 3.56, 15.47], [-3.56, 5.35, 16.51], [-1.78, 3.56, 17.01], [-1.78, 5.35, 18.05], [-3.57, 5.21, 19.03], [-1.81, 3.5, 19.59], [-3.55, 3.73, 20.67], [-3.33, 5.48, 21.64], [-1.64, 3.51, 22.19], [-1.54, 5.36, 22.98], [-3.04, 4.98, 24.25], [-1.81, 7.14, 6.71], [-1.8, 8.92, 7.65], [-3.59, 8.92, 8.58], [-1.8, 7.14, 9.32], [-3.59, 7.13, 10.29], [-3.57, 8.91, 11.29], [-1.78, 7.13, 11.88], [-1.78, 8.91, 12.9], [-3.56, 8.91, 13.94], [-1.78, 7.13, 14.44], [-3.56, 7.13, 15.47], [-3.56, 8.91, 16.51], [-1.78, 7.13, 17.01], [-1.78, 8.91, 18.05], [-3.56, 8.89, 19.14], [-1.81, 7.06, 19.65], [-3.49, 7.33, 20.8], [-3.3, 9.13, 21.82], [-1.62, 7.22, 22.23], [-1.47, 9.06, 23.15], [2.67, 7.14, 24.31], [-5.37, 3.57, 6.71], [-5.37, 5.35, 7.65], [-0.02, 1.79, 8.58], [-5.37, 3.57, 9.32], [3.54, 7.13, 10.29], [-0.0, 1.78, 11.29], [-5.34, 3.56, 11.88], [-5.35, 5.35, 12.9], [0.0, 1.78, 13.94], [-5.35, 3.56, 14.44], [0.0, 0.0, 15.47], [0.0, 1.78, 16.51], [-5.35, 3.56, 17.01], [-5.35, 5.35, 18.05], [0.01, 1.81, 19.09], [-5.35, 3.54, 19.71], [-0.05, 0.06, 20.62], [0.13, 1.77, 21.67], [-5.0, 3.83, 22.56], [-4.98, 5.52, 23.65], [0.2, 2.49, 24.2], [1.76, 3.57, 6.71], [1.76, 5.35, 7.65], [-0.02, 5.36, 8.58], [1.76, 3.57, 9.32], [-0.02, 3.56, 10.29], [-0.0, 5.35, 11.29], [-5.34, 7.13, 11.88], [1.78, 5.35, 12.9], [-0.0, 5.35, 13.94], [1.78, 3.56, 14.44], [0.0, 3.56, 15.47], [-0.0, 5.35, 16.51], [1.78, 3.56, 17.01], [1.78, 5.35, 18.05], [0.01, 5.27, 19.07], [-5.27, 7.09, 19.81], [-0.05, 3.51, 20.59], [0.19, 5.27, 21.63], [-4.79, 7.28, 22.74], [1.71, 5.54, 23.43], [-0.06, 5.69, 24.18], [1.76, 7.14, 6.71], [-1.8, 1.79, 7.65], [-0.02, 8.92, 8.58], [1.76, 7.14, 9.32], [-0.02, 7.13, 10.29], [-0.0, 8.91, 11.29], [1.78, 7.13, 11.88], [-1.78, 1.78, 12.9], [-3.56, 1.78, 13.94], [1.78, 7.13, 14.44], [0.0, 7.13, 15.47], [-3.56, 1.78, 16.51], [1.78, 7.13, 17.01], [-1.78, 1.78, 18.05], [-0.01, 8.78, 19.03], [1.8, 7.12, 19.53], [0.04, 7.2, 20.6], [-3.56, 1.89, 21.55], [1.74, 7.18, 22.04], [-1.53, 1.69, 23.23], [0.25, 8.71, 24.17], [-5.55, 3.93, 43.69], [-3.81, 7.47, 43.41], [2.51, 6.62, 43.69], [-0.95, 8.42, 43.69], [-4.6, 5.7, 41.75], [-2.91, 4.8, 41.8], [0.66, 3.02, 41.8], [-3.71, 3.07, 41.76], [-0.14, 1.28, 41.8], [-2.81, 9.28, 41.8], [-3.76, 7.49, 39.76], [-5.58, 3.92, 39.76], [-1.03, 8.41, 39.79], [2.59, 6.63, 39.78], [-2.78, 9.28, 37.84], [0.63, 3.02, 37.84], [-2.93, 4.8, 37.84], [-0.1, 1.29, 37.85], [-3.67, 3.07, 37.82], [-4.56, 5.72, 37.84], [-5.54, 3.92, 35.87], [-3.8, 7.47, 35.87], [2.54, 6.64, 35.87], [-1.0, 8.41, 35.87], [-4.56, 5.72, 33.9], [-2.93, 4.8, 33.9], [0.63, 3.02, 33.9], [-3.67, 3.07, 33.91], [-0.1, 1.29, 33.89], [-2.78, 9.28, 33.9], [-3.76, 7.49, 31.94], [-5.58, 3.91, 31.94], [-1.02, 8.42, 31.94], [2.56, 6.62, 31.94], [-2.77, 9.32, 30.08], [0.64, 3.02, 29.97], [-2.96, 4.83, 30.0], [-0.12, 1.32, 29.91], [-3.68, 3.09, 29.97], [-4.6, 5.71, 30.03], [-5.5, 3.92, 28.03], [-3.77, 7.41, 27.78], [2.72, 6.28, 28.0], [-1.21, 8.47, 28.0], [-4.87, 5.71, 25.76], [-2.8, 4.65, 26.13], [0.48, 2.83, 26.1], [-3.64, 3.11, 26.35], [-0.27, 1.29, 26.55], [-2.22, 9.12, 25.0], [-0.2, 5.71, 43.69], [-2.03, 2.13, 43.41], [-2.84, 4.83, 43.69], [0.84, 3.08, 43.69], [0.75, 7.49, 41.75], [2.43, 6.58, 41.8], [-1.13, 8.37, 41.8], [1.63, 4.85, 41.76], [-1.93, 6.63, 41.8], [-1.03, 3.93, 41.8], [-1.98, 2.14, 39.76], [-0.24, 5.7, 39.76], [0.75, 3.06, 39.79], [-2.76, 4.85, 39.78], [-1.0, 3.93, 37.84], [-1.15, 8.36, 37.84], [2.41, 6.58, 37.84], [-1.88, 6.63, 37.85], [1.68, 4.85, 37.82], [0.79, 7.5, 37.84], [-0.2, 5.71, 35.87], [-2.01, 2.12, 35.87], [-2.81, 4.85, 35.87], [0.78, 3.06, 35.87], [0.79, 7.5, 33.9], [2.41, 6.58, 33.9], [-1.15, 8.36, 33.9], [1.68, 4.85, 33.91], [-1.88, 6.63, 33.89], [-1.0, 3.93, 33.9], [-1.98, 2.14, 31.94], [-0.23, 5.69, 31.94], [0.76, 3.07, 31.94], [-2.78, 4.84, 31.94], [-1.02, 3.92, 29.95], [-1.19, 8.37, 29.97], [2.43, 6.52, 29.97], [-1.88, 6.64, 30.03], [1.62, 4.88, 30.07], [0.82, 7.51, 29.88], [-0.22, 5.67, 28.04], [-2.06, 2.17, 28.14], [-2.91, 5.01, 28.04], [0.91, 3.19, 28.0], [0.79, 7.48, 26.47], [2.36, 6.7, 26.15], [-0.94, 8.25, 26.05], [2.0, 4.98, 25.58], [-1.9, 6.73, 26.15], [-1.1, 3.92, 26.22]], "relaxed_positions_A": [[-1.81, 3.57, 6.71], [-1.8, 5.35, 7.65], [-3.59, 5.36, 8.58], [-1.8, 3.57, 9.32], [-3.59, 3.56, 10.29], [-3.57, 5.35, 11.29], [-1.78, 3.56, 11.88], [-1.78, 5.35, 12.9], [-3.56, 5.35, 13.94], [-1.78, 3.56, 14.44], [-3.56, 3.56, 15.47], [-3.56, 5.35, 16.51], [-1.78, 3.56, 17.01], [-1.78, 5.35, 18.05], [-3.57, 5.22, 19.03], [-1.81, 3.5, 19.59], [-3.56, 3.73, 20.67], [-3.33, 5.47, 21.62], [-1.65, 3.51, 22.18], [-1.54, 5.36, 22.97], [-3.03, 4.99, 24.24], [-1.81, 7.14, 6.71], [-1.8, 8.92, 7.65], [-3.59, 8.92, 8.58], [-1.8, 7.14, 9.32], [-3.59, 7.13, 10.29], [-3.57, 8.91, 11.29], [-1.78, 7.13, 11.88], [-1.78, 8.91, 12.9], [-3.56, 8.91, 13.94], [-1.78, 7.13, 14.44], [-3.56, 7.13, 15.47], [-3.56, 8.91, 16.51], [-1.78, 7.13, 17.01], [-1.78, 8.91, 18.05], [-3.56, 8.9, 19.14], [-1.81, 7.07, 19.64], [-3.49, 7.33, 20.81], [-3.3, 9.14, 21.82], [-1.62, 7.23, 22.23], [-1.47, 9.07, 23.15], [2.67, 7.15, 24.3], [-5.37, 3.57, 6.71], [-5.37, 5.35, 7.65], [-0.02, 1.79, 8.58], [-5.37, 3.57, 9.32], [3.54, 7.13, 10.29], [-0.0, 1.78, 11.29], [-5.34, 3.56, 11.88], [-5.35, 5.35, 12.9], [0.0, 1.78, 13.94], [-5.35, 3.56, 14.44], [0.0, 0.0, 15.47], [0.0, 1.78, 16.51], [-5.35, 3.56, 17.01], [-5.35, 5.35, 18.05], [0.01, 1.8, 19.08], [-5.35, 3.55, 19.7], [-0.05, 0.06, 20.62], [0.14, 1.77, 21.67], [-5.0, 3.83, 22.56], [-4.96, 5.53, 23.64], [0.22, 2.5, 24.18], [1.76, 3.57, 6.71], [1.76, 5.35, 7.65], [-0.02, 5.36, 8.58], [1.76, 3.57, 9.32], [-0.02, 3.56, 10.29], [-0.0, 5.35, 11.29], [-5.34, 7.13, 11.88], [1.78, 5.35, 12.9], [0.0, 5.35, 13.94], [1.78, 3.56, 14.44], [0.0, 3.56, 15.47], [0.0, 5.35, 16.51], [1.78, 3.56, 17.01], [1.78, 5.35, 18.05], [0.01, 5.27, 19.06], [-5.27, 7.09, 19.81], [-0.05, 3.51, 20.59], [0.18, 5.27, 21.61], [-4.79, 7.28, 22.73], [1.72, 5.54, 23.44], [-0.06, 5.72, 24.16], [1.76, 7.14, 6.71], [-1.8, 1.79, 7.65], [-0.02, 8.92, 8.58], [1.76, 7.14, 9.32], [-0.02, 7.13, 10.29], [-0.0, 8.91, 11.29], [1.78, 7.13, 11.88], [-1.78, 1.78, 12.9], [-3.56, 1.78, 13.94], [1.78, 7.13, 14.44], [0.0, 7.13, 15.47], [-3.56, 1.78, 16.51], [1.78, 7.13, 17.01], [-1.78, 1.78, 18.05], [-0.01, 8.79, 19.03], [1.8, 7.12, 19.52], [0.04, 7.2, 20.6], [-3.57, 1.88, 21.53], [1.73, 7.19, 22.03], [-1.51, 1.69, 23.23], [0.26, 8.72, 24.15], [-5.55, 3.92, 43.69], [-3.8, 7.47, 43.41], [2.51, 6.62, 43.69], [-0.94, 8.42, 43.69], [-4.59, 5.7, 41.75], [-2.91, 4.8, 41.8], [0.66, 3.02, 41.8], [-3.71, 3.07, 41.75], [-0.14, 1.28, 41.79], [-2.81, 9.27, 41.8], [-3.76, 7.49, 39.75], [-5.58, 3.92, 39.76], [-1.03, 8.4, 39.78], [2.59, 6.63, 39.78], [-2.77, 9.28, 37.83], [0.64, 3.02, 37.83], [-2.93, 4.8, 37.83], [-0.1, 1.29, 37.84], [-3.66, 3.07, 37.82], [-4.56, 5.71, 37.83], [-5.54, 3.92, 35.87], [-3.79, 7.47, 35.87], [2.54, 6.63, 35.87], [-1.0, 8.41, 35.87], [-4.56, 5.71, 33.9], [-2.93, 4.8, 33.9], [0.64, 3.02, 33.9], [-3.66, 3.07, 33.91], [-0.1, 1.29, 33.89], [-2.77, 9.28, 33.9], [-3.76, 7.49, 31.93], [-5.57, 3.91, 31.93], [-1.02, 8.42, 31.93], [2.57, 6.62, 31.93], [-2.77, 9.32, 30.08], [0.65, 3.02, 29.97], [-2.94, 4.83, 30.0], [-0.13, 1.31, 29.91], [-3.68, 3.09, 29.97], [-4.59, 5.71, 30.03], [-5.49, 3.93, 28.03], [-3.76, 7.41, 27.8], [2.72, 6.28, 27.99], [-1.2, 8.47, 27.99], [-4.86, 5.71, 25.75], [-2.79, 4.65, 26.13], [0.49, 2.83, 26.09], [-3.64, 3.11, 26.35], [-0.27, 1.29, 26.54], [-2.22, 9.12, 24.98], [-0.2, 5.71, 43.69], [-2.02, 2.12, 43.41], [-2.83, 4.83, 43.69], [0.84, 3.08, 43.69], [0.75, 7.48, 41.75], [2.44, 6.58, 41.8], [-1.12, 8.37, 41.8], [1.64, 4.85, 41.75], [-1.92, 6.63, 41.79], [-1.02, 3.93, 41.8], [-1.97, 2.14, 39.75], [-0.23, 5.7, 39.76], [0.75, 3.06, 39.78], [-2.76, 4.85, 39.78], [-0.99, 3.93, 37.83], [-1.15, 8.36, 37.83], [2.42, 6.58, 37.83], [-1.88, 6.63, 37.84], [1.68, 4.85, 37.82], [0.79, 7.5, 37.83], [-0.19, 5.71, 35.87], [-2.01, 2.12, 35.87], [-2.8, 4.85, 35.87], [0.79, 3.06, 35.87], [0.79, 7.5, 33.9], [2.42, 6.58, 33.9], [-1.15, 8.36, 33.9], [1.68, 4.85, 33.91], [-1.88, 6.63, 33.89], [-0.99, 3.93, 33.9], [-1.98, 2.14, 31.93], [-0.23, 5.69, 31.93], [0.76, 3.07, 31.93], [-2.78, 4.84, 31.93], [-1.02, 3.92, 29.95], [-1.18, 8.37, 29.97], [2.44, 6.52, 29.98], [-1.89, 6.64, 30.03], [1.62, 4.88, 30.06], [0.82, 7.5, 29.87], [-0.21, 5.67, 28.04], [-2.05, 2.18, 28.13], [-2.9, 5.01, 28.04], [0.92, 3.19, 27.99], [0.8, 7.47, 26.46], [2.37, 6.7, 26.15], [-0.93, 8.25, 26.05], [2.02, 4.98, 25.55], [-1.9, 6.73, 26.15], [-1.09, 3.92, 26.22]], "largest_force_eV_per_A": 0.064}, "notes_on_the_results": {"warnings": ["The joined cell has rearranged, moving an atom of O in HfO₂ by 2.0 Å, and another search could end elsewhere.", "The crystals have begun to react or mix, and the values include that. These atoms have lost at least half of their shortest bonds to their own crystal, and are bonded to the other: 2 O of BaSrTi₂O₆ (from Ti to Hf)."]}, "run_times": ["structure search with the learned potential PET-MAD and D3 (205 atoms): 735 s on 16 vCPUs (AMD EPYC).", "r²SCAN+rVV10 potentials and edges of a bulk crystal in our DFT code, 2 runs (6 to 10 atoms): 4 to 10 s each on 16 vCPUs (AMD EPYC).", "HSE06 band edges of a bulk crystal in our DFT code, 2 runs (6 to 10 atoms): 7 to 11 s each on 16 vCPUs (AMD EPYC).", "r²SCAN+rVV10 relaxation of a slab in our DFT code, 5 runs (100 to 205 atoms): 42 to 980 s each on 16 vCPUs (AMD EPYC, Intel Xeon).", "r²SCAN+rVV10 single point of a slab in our DFT code, 5 runs (100 to 205 atoms): 107 to 1,032 s each on 16 vCPUs (Intel Xeon)."]}